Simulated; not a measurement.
{"formula": "V6Ge5", "space_group": "Ibam", "property": "magnetic ground state among collinear orders", "method": {"name": "r²SCAN", "program": "dft", "known_error": "On metals of V to Ni other than oxides and halides in our tests, it told rightly whether a magnet has a net moment or is an antiferromagnet in 82 of 96, made strong magnets' net moments 14% too large on average, and gave moments to 13 of 22 that have no magnetic order. Its competing phases and elements may have used any of our builds. Put on one zero, their energies agreed within 0.13 meV per atom in nine of ten, but about one magnetic run in fifty ended in another state."}, "notes": ["The moments are spins alone, and a site's is that within a sphere whose radius is about 0.4 of its atom's shortest bond.", "A label such as V1 counts that element's sites, in the structure's order.", "The polarisation is averaged over about 0.1 eV.", "Moments that are too large can reverse the polarisation's sign, as they do in iron.", "In our tests r²SCAN made most magnetic metals' net moments too large, a few by over half. A weak moment can be several times too large, and even a large one may not be real.", "r²SCAN's large moments on V made several metals' volumes over 5% too large in our tests."], "caution": "Some of these results are doubtful; see the notes after them.", "structure": {"cell": {"a": 7.636, "b": 16.494, "c": 5}, "sites": [["V", "8g", 0, 0.3091, 0.25], ["V", "8j", 0.115, 0.1475, 0], ["V", "8j", 0.2461, 0.4346, 0], ["Ge", "4a", 0, 0, 0.25], ["Ge", "8j", 0.0981, 0.5665, 0], ["Ge", "8j", 0.1993, 0.7885, 0]], "relaxed_in": "r²SCAN", "starting_structure": "a guess, made by putting other elements into another crystal's structure, and relaxing or resizing it with learned potentials"}, "values": {"magnetic_order": "ferrimagnetic", "kind_of_order_is_decided_in_this_method": false, "net_moment_μB_per_formula_unit": 0.97, "magnetisation_T": 0.072, "site_moments_μB": {"V1": [0.64, -0.93], "V2": 1.66, "V3": -1.03, "Ge3": -0.03}, "spin_polarisation_at_fermi_level_percent": 14, "list_of_orders": [{"order": "the ground state's order (spins opposed in all of the V1–V1 pairs at 2.49 Å, none of the V2–V2 pairs at 3.03 Å, all of the V2–V3 pairs at 3.03 Å, half of the V1–V3 pairs at 3.04 Å and none of the V3–V3 pairs at 3.31 Å)", "energy_meV_per_magnetic_atom": -1.0}, {"order": "spins opposed in none of the V2–V2 pairs at 3.03 Å, all of the V2–V3 pairs at 3.03 Å and none of the V3–V3 pairs at 3.31 Å (0.9 to 1.6 μB on only 2/3 of the V)", "energy_meV_per_magnetic_atom": 0}, {"order": "spins opposed in none of the V1–V1 pairs at 2.49 Å, none of the V2–V2 pairs at 3.03 Å, all of the V2–V3 pairs at 3.03 Å, all of the V1–V3 pairs at 3.04 Å and none of the V3–V3 pairs at 3.31 Å (0.2 to 1.6 μB on V)", "energy_meV_per_magnetic_atom": 18.2}]}, "ground_state": {"method": "r²SCAN", "program": "dft", "energy_above_hull_meV_per_atom": 19}, "notes_on_the_results": {"notes": ["By their coarse meshes of k-points, the list's energies can be several meV off.", "The magnetic order is undecided, since the lowest states are too close to rank with confidence. One of them has a net moment of 1.3 μB per formula unit, and the values are for another. Spins are opposed in all of the V1–V1 pairs at 2.50 Å and in all of the V2–V3 pairs at 3.03 Å.", "This is the lowest state found from 67 collinear starts. The list's distances and energies, per V, are from rougher runs with fewer k-points, on the structure relaxed from parallel spins. With the two compared states relaxed and with the full k-points, this state lies 2.8 meV per V below the state that parallel spins led to. Some spins of a parallel start turned over by themselves, so there is no relaxed parallel state to compare with. The list leaves out further states, from +18.4 up.", "In its magnetic order, a distortion shifts atoms by up to 0.02 Å, which is averaged out in the structure that is given."]}}